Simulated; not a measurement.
{"property": "ideal shear strength", "host": "GaP", "host_structure": "wurtzite", "load": "shear on (0 0 0 1) along [2 -1 -1 0]", "series": ["Ideal strengths of wurtzite GaP", "The ideal strength of wurtzite crystals in shear on (0 0 0 1) along [2 -1 -1 0]"], "definition": "The crystal's (0 0 0 1) planes, whose normal is z, are sheared evenly towards [2 -1 -1 0], which is x, with its atoms and the other five stresses relaxed. The ideal strength is the first peak of the true stress against the engineering strain, along a path that keeps the cell's periodicity and the symmetry that the load leaves. It is an upper bound for a crystal with no defects, and real ones usually fail far below it.", "method": "r²SCAN, PBEsol and RPBE each relaxed the crystal and followed its own path, in VASP 6.6.1 (a patched build), in a cell of 4 atoms with 1,536 k-points and Gaussian smearing of 0.1 eV. All values are from plane waves to 600 eV and the PAW datasets Ga_h and P_h. Stresses were corrected for the basis's Pulay stress. An optimiser of ours relaxed whatever the load's symmetry leaves free, until what was left should change the stress by about 1% or 0.02 GPa, though a point, even the peak, can be some 6% high where the crystal is about to give way. The highest point was then nudged, within that symmetry, and relaxed again more tightly. A fall of under 2% or 0.03 GPa isn't counted as a peak. The peak is the highest calculated point, so its strain can be off by half a step, and its stress can be about 2% low. HSE06 is a single point at r²SCAN's peak, on 81 k-points. Its stress is the slope of its energy along that path, with r²SCAN's change to the finer mesh added, so it only estimates its own peak. The runs had no spin, and at the highest stress a start from parallel moments found no lower state. r²SCAN's path was tested near its highest stress, and further back if it was unstable there. The test took the phonons by finite displacements (Phonopy), at the 8 wavevectors of a supercell of 32 atoms with 32 k-points, and long waves in every direction from the elastic constants under that stress. It misses instabilities at other wavevectors, and any that has healed by that strain. Wavevectors are in the conventional cell's reciprocal vectors. Gaps are those on the k-mesh. There is no spin–orbit coupling, zero-point motion or temperature.", "known_errors": "On the cases calculated so far, the main method missed its check against published measurements, most of them taken from abstracts or at second hand: a crystal's lowest limit in shear differed from the stress at an indenter's first pop-in by 38% (1.9 GPa) at the median of 22 crystals, and was the higher in 12, and the order was right in 83% of the pairs whose measurements differ by over 30%. In a sample of cases, a finer k-mesh with less smearing moved most peaks by under 1%, but several metals' by up to 7%. Where a curve pauses, the mesh can also decide whether that pause counts as the first peak, and so change the value severalfold. Single points in a second code, our DFT code, on the same structures gave most peak stresses within 2%, and all over 1 GPa within 6%. Where PBEsol's peak was estimated in the same way as HSE06's, as a test, it missed that functional's own by 1% at the median, but by over 10% in a few cases.", "peak_stress_GPa": {"r2SCAN": 9.72, "PBEsol": 8.06, "RPBE": 8.23, "HSE06": 9.9}, "agreement": "The methods span 1.84 GPa, or 20% of their mean size.", "strain_at_the_peak_percent": {"r2SCAN": 29.8, "PBEsol": 28.0, "RPBE": 28.0}, "how_the_path_ends": {"r2SCAN, PBEsol and RPBE": "The stress passes through a smooth peak."}, "earlier_instability": "In r²SCAN no tested phonon or long wave is clearly unstable at a strain of 28.0%, where the stress is 100% of its highest.", "peak_stress_over_modulus_under_this_load_r2SCAN": 0.208, "unstrained_crystal": {"space_group": "P6_3mc (186)", "conventional_cell_to_which_the_indices_refer": {"r2SCAN": {"a_ang": 3.843, "c_ang": 6.337, "gamma": 120.0}, "PBEsol": {"a_ang": 3.835, "c_ang": 6.322, "gamma": 120.0}, "RPBE": {"a_ang": 3.917, "c_ang": 6.45, "gamma": 120.0}}, "modulus_under_this_load_from_the_elastic_constants_r2SCAN_GPa": 47, "the_same_from_a_parabola_through_the_path's_first_three_points_r2SCAN_GPa": 47, "structure_r2SCAN": {"cell_ang": [[3.843, 0.0, 0.0], [-1.921, 3.328, 0.0], [0.0, 0.0, 6.337]], "atoms_ang": ["Ga 0.000 2.219 0.010", "Ga 1.921 1.109 3.179", "P 0.000 2.219 2.379", "P 1.921 1.109 5.547"]}}, "path_r2SCAN": {"columns": ["strain_percent", "stress_GPa", "energy_meV_per_atom", "volume_change_percent", "strain_along_z_percent", "the_Ga–P_bond_that_stretches_most_ang", "gap_eV"], "rows": ["0.0 | 0.0 | 0.0 | 0.0 | 0.0 | 2.369 | 1.72", "1.4 | 0.66 | 0.6 | 0.0 | 0.0 | 2.369 | 1.71", "3.5 | 1.63 | 3.6 | 0.0 | 0.0 | 2.37 | 1.68", "7.0 | 3.22 | 14.4 | -0.1 | 0.0 | 2.374 | 1.45", "10.5 | 4.72 | 32.1 | -0.2 | 0.1 | 2.38 | 1.21", "14.0 | 6.09 | 56.3 | -0.3 | 0.1 | 2.388 | 0.96", "17.5 | 7.31 | 86.5 | -0.6 | 0.1 | 2.399 | 0.72", "21.0 | 8.33 | 121.8 | -0.8 | 0.1 | 2.413 | 0.51", "24.5 | 9.13 | 161.6 | -1.1 | 0.0 | 2.43 | 0.32", "28.0 | 9.69 | 204.5 | -1.5 | -0.1 | 2.448 | 0.07", "29.8 | 9.72 | 227.8 | -1.8 | -0.2 | 2.459 | 0.0", "31.5 | 9.7 | 248.8 | -2.0 | -0.2 | 2.471 | 0.0", "33.2 | 9.51 | 270.9 | -2.4 | -0.4 | 2.482 | 0.0", "35.0 | 9.2 | 292.1 | -2.7 | -0.5 | 2.496 | 0.0"]}, "tests_of_stability_r2SCAN": {"columns": ["strain_percent", "lowest_phonon", "stiffness_of_the_softest_long_wave_GPa"], "rows": ["28.0 | 1.34 THz at q = (0, 0, 0.5) | 9.0"]}, "path_PBEsol_strain_percent_and_stress_GPa": "0.0 0.0; 1.4 0.6; 3.5 1.49; 7.0 2.93; 10.5 4.27; 14.0 5.5; 17.5 6.55; 21.0 7.41; 24.5 7.98; 28.0 8.06; 29.8 7.93; 31.5 7.71", "path_RPBE_strain_percent_and_stress_GPa": "0.0 0.0; 1.4 0.58; 3.5 1.43; 7.0 2.81; 10.5 4.12; 14.0 5.32; 17.5 6.36; 21.0 7.21; 24.5 7.86; 28.0 8.23; 31.5 8.18; 35.0 7.65", "at_the_highest_stress_r2SCAN": {"space_group": "Cc (9)", "stresses_xx_yy_zz_yz_xz_xy_GPa_tension_positive": [0.01, 0.0, -0.01, 0.0, 9.72, 0.0], "bonds_in_the_cell_with_their_lengths_unstrained_and_here_ang": ["2 Ga–P: 2.36 to 2.45", "2 Ga–P: 2.37 to 2.46", "2 Ga–P: 2.36 to 2.34", "2 Ga–P: 2.36 to 2.31"], "structure": {"cell_ang": [[3.716, 0.0, 0.0], [-1.858, 3.385, 0.0], [1.891, 0.0, 6.327]], "atoms_ang": ["Ga -0.073 2.216 0.043", "Ga 2.731 1.169 3.207", "P 0.786 2.377 2.342", "P 3.589 1.008 5.506"]}}, "gaps_there_on_HSE06's_mesh_eV": {"HSE06": 0.53, "r2SCAN": 0.17}, "run_times": ["r²SCAN relaxation of the crystal, in VASP (4 atoms): 347 s on 16 vCPUs (AMD EPYC).", "r²SCAN relaxations along the path, in VASP, 3 runs (4 atoms): 1,220 to 1,442 s each on 16 vCPUs (AMD EPYC).", "r²SCAN single point at the peak, and a trial of moments, in VASP (4 atoms): 613 s on 16 vCPUs (AMD EPYC).", "HSE06 single point at the peak, in VASP (4 atoms): 361 s on 32 vCPUs (AMD EPYC).", "r²SCAN single point at the peak, in VASP (4 atoms): 46 s on 16 vCPUs (AMD EPYC).", "r²SCAN phonons and stiffness of the unstrained crystal, in VASP (32 atoms): 7,972 s on 32 vCPUs (Intel Xeon).", "r²SCAN phonons and stiffness of the strained crystal, in VASP (32 atoms): 14,991 s on 32 vCPUs (AMD EPYC).", "PBEsol relaxation of the crystal, in VASP (4 atoms): 39 s on 16 vCPUs (AMD EPYC).", "PBEsol relaxations along the path, in VASP (4 atoms): 678 s on 16 vCPUs (AMD EPYC).", "RPBE relaxation of the crystal, in VASP (4 atoms): 53 s on 16 vCPUs (AMD EPYC).", "RPBE relaxations along the path, in VASP (4 atoms): 709 s on 16 vCPUs (AMD EPYC)."]}